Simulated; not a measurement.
{"formula": "Na4EuGe2S6", "space_group": "C2", "property": "orbital make-up of the electronic states", "method": {"name": "r²SCAN, with Löwdin's projections of the states", "program": "our DFT code", "known_error": "In our tests on 61 crystals, our DFT code and VASP agreed within 0.05 eV on a centre and 1 point on a share nine times in ten, but another choice of orbitals often changes a share by 10 to 60% of itself, and typically moves a centre by 0.1 eV, or by 0.3 for an early metal's d and 0.7 for a metal's p."}, "notes": ["Our DFT code projects the states on free atoms' orbitals, made orthogonal by Löwdin's method, and our own script averages over energy, so counts and shares are approximate.", "A shell's centre is the mean energy of the middle 80% of its filled states, over all its element's atoms, and its marks are the means around their 10% and 90% points. Its count includes its share of the bonds, so a formally empty shell has one too.", "Energies are from the valence-band top, and states are counted down to −12 eV, or −17 for Eu 5d, Ge 4s, Ge 4p and S 3p. A shell may have gaps between its marks, so its centre is a mean and needn't be a level. Weight in a distant band can pull a mark far out, and the centre too.", "The shares of the highest filled and the lowest empty state are means over any states that are degenerate with them. Those within 0.3 eV can differ, since a flatter band nearby can outweigh that state.", "The rest of the states lies in shells that aren't named, such as most elements' outer s, or in no orbital, as between the atoms. Most metals' empty p shells aren't projected on, so their neighbours' counts and shares take in part of that weight.", "The d shell of Eu is wide enough to take in part of the neighbours' states, so its weight in the filled states can be too high.", "These states are calculated without spin–orbit coupling, which would split Eu 4f.", "The remaining notes are on the crystal's structure and ground state.", "r²SCAN can make the volume of a compound of divalent Eu 5% too small.", "r²SCAN puts europium's filled 4f states too high, so the real gap may be much wider than r²SCAN's.", "r²SCAN can choose the wrong magnetic order, or give one to a crystal that really has none."], "caution": "The crystal's structure or ground state is in some doubt; see the notes after the results.", "values": {"filled_shells": {"Eu 5d": {"electrons_per_atom": 1.3, "centre_eV": null, "lower_mark_eV": null, "upper_mark_eV": -3.1}, "Eu 4f": {"electrons_per_atom": 6.9, "centre_eV": -0.05, "lower_mark_eV": -0.1, "upper_mark_eV": 0.0}, "Ge 4s": {"electrons_per_atom": 1.2, "centre_eV": -11.4, "lower_mark_eV": -15.6, "upper_mark_eV": -6.8}, "Ge 4p": {"electrons_per_atom": 2.3, "centre_eV": null, "lower_mark_eV": null, "upper_mark_eV": -3.8}, "S 3p": {"electrons_per_atom": 4.9, "centre_eV": -4.02, "lower_mark_eV": -6.3, "upper_mark_eV": -2.9}}, "shares_within_0.3_eV_of_the_valence_band_top_percent": {"Eu 4f": 98, "S 3p": 1}, "shares_within_0.3_eV_of_the_conduction_band_bottom_percent": {"S 3p": 38, "Ge 4s": 30, "Eu 5d": 8, "Ge 4p": 4, "Eu 4f": 2, "the rest": 19}, "shares_of_the_highest_filled_state_percent": {"Eu 4f": 97, "S 3p": 2}, "shares_of_the_lowest_empty_state_percent": {"S 3p": 40, "Ge 4s": 34, "Ge 4p": 2, "Eu 5d": 1, "Eu 4f": 1, "the rest": 22}, "other_spins_edge_below_the_valence_band_top_eV": 2.32, "other_spins_edge_above_the_conduction_band_bottom_eV": 0.0, "top_and_bottom_have_opposite_spins": true}, "structure": {"cell": {"a": 6.834, "b": 11.794, "c": 7.686, "beta": 107.12}, "sites": [["Na", "2a", 0, 0, 0], ["Na", "2a", 0, 0.3201, 0], ["Na", "2a", 0, 0.646, 0], ["Na", "2b", 0, 0.1557, 0.5], ["Eu", "2b", 0, 0.4876, 0.5], ["Ge", "4c", 0.0525, 0.8223, 0.6632], ["S", "4c", 0.2283, 0.8237, 0.2468], ["S", "4c", 0.2367, 0.6648, 0.7509], ["S", "4c", 0.2417, 0.9778, 0.7513]], "relaxed_in": "r²SCAN", "starting_structure": "a guess, made by putting other elements into another crystal's structure, and relaxing or resizing it with learned potentials"}, "ground_state": {"method": "r²SCAN", "program": "our DFT code", "energy_above_hull_meV_per_atom": 0, "magnetic_order": "ferromagnetic", "kind_of_order_is_decided_in_this_method": false}, "notes_on_the_results": {"notes": ["Part of Eu 5d lies far down, among the s bands, which pull its lower mark down to −14.5 eV, and can pull its centre too, which comes out at −6.12 eV, so neither is given as a value.", "Part of Ge 4p lies far down, among the s bands, which pull its lower mark down to −14.1 eV, and can pull its centre too, which comes out at −7.42 eV, so neither is given as a value.", "The remaining notes are on the crystal's structure and ground state.", "The magnetic order is undecided, since the lowest states are too close to rank with confidence."]}, "run_times": {"this_property": ["Our DFT code, r²SCAN single point with density of states (13 atoms, 100 k-points, 800-point k-mesh for the density of states, spin-polarised): 81 s on 16 vCPUs (AMD EPYC)."]}}